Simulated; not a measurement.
{"material": "I4/mmm MoSi₂(001) on P6₃mc AlN(10-10)", "family": "metals on semiconductors and insulators", "design": {"substrate": "AlN", "film": "MoSi2", "fit": 1}, "method": "One abrupt interface between two stoichiometric slabs in vacuum, at 0 K, with the film strained to the substrate. Indices are on the axes of each space group's standard setting. Each crystal was relaxed beforehand in r²SCAN+rVV10 in VASP. The learned potential PET-MAD ranked its faces and endings, and with D3 chose the arrangement, and but for magnetic metals and some other magnets set the film's thinning and inner displacements and each slab's far face, which DFT holds as they are. r²SCAN+rVV10 in our DFT code (PAW, 480 eV, dipole correction) relaxed up to 6 Å on each side of the interface, and the same atoms of each slab alone, for up to three pairs of endings. The values are those of the pair with the highest work of separation less the cost of its two cuts, which is the potential's less what the bare slabs gain in DFT. Band edges are those of the unstrained bulk crystals in HSE06, plus any spin–orbit shift from r²SCAN in VASP, lined up by the atoms' potentials in each slab's middle, and followed to the interface along any field there.", "check_against_measurements": {"summary": "The barriers were compared with published measurements on 249 pairs, whatever face was measured and with a pair's two barriers related by its measured gap, and were 0.45 eV off for electrons and 0.53 for holes (root mean square), with the largest misses on wide gaps. Their differences between two substrates under one metal beat predicting none, though for electrons only narrowly without the gaps of over 5 eV, but those between two metals on one substrate didn't: they were 0.44 eV off against 0.38, though 70% of those measured at 0.2 eV or more had the right sign. The works were compared with those of 62 pairs, mostly from liquid drops on ceramics or glass and then raised by 28% (the median by which the solid metals' calculated surface energies exceed their liquids' measured surface tensions), and were 0.76 J/m² too high on average, most of all on nitrides, SiC and diamond, and their differences were worse than predicting none (1.04 against 0.54 J/m²). The dipole is unchecked. Where two metals' barriers were calculated to differ by 0.65 eV or more, the measured difference was typically a third of that, so a ranking of metals is the calculation's, and may not hold in real contacts. The 25 electron barriers that were calculated at 0.6 eV or less, with 1.5 eV or more for holes, were 0.5 eV too low on average. About a fifth of the library was added after this comparison: most of its magnets, ordered alloys and semimetals, every crystal of over 24 atoms, and those with Pr, Nd or a noble gas. Eleven electron barriers with those metals, seven of them Cr's, were then 0.77 eV off, or 0.43 without Cr on BN, which was 2.2 eV too low. Three more were stopped unfinished.", "properties": {"electron barrier": {"bar": "missed, with an error in a change of substrate of 0.63 eV, against a bar of 0.40 and 1.31 for predicting no change", "least_change_taken_as_resolved": "0.65 eV"}, "hole barrier": {"bar": "missed, with an error in a change of substrate of 0.80 eV, against a bar of 0.40 and 1.71 for predicting no change", "least_change_taken_as_resolved": "0.8 eV"}}, "failed": {"a barrier's change between two metals on one substrate": "an error of 0.44 eV, against a bar of 0.40 and 0.38 for predicting no change", "work of separation": "an error in a change of 1.04 J/m², against a bar of 0.45 and 0.54 for predicting no change"}}, "known_limit": "Against measurements of liquid metals on crystals with a gap, this method's works of separation did worse than predicting no change. They are those of ideal, clean faces, and can be many times the measured ones, above all on diamond, SiC and nitrides.", "warnings": ["Nothing tests how far the two crystals would react in time, or whether this interface could be grown. Other faces, endings or oxygen contents can give very different values."], "substrate": {"formula": "AlN", "space_group": "P6_3mc", "lattice_lengths_A": [3.102, 3.102, 4.972], "face": "(10-10)", "cells_in_the_ending": 1, "outer_planes_before_relaxing": "AlN, AlN at 0.9 Å, AlN at 2.7 Å", "on_the_relaxed_bare_face": "each element's outermost atom lies at a depth of 0.0 Å for N and 0.2 Å for Al", "hse06_gap_eV": 5.64, "r2scan_rvv10_gap_without_spin_orbit_coupling_eV": 4.88, "spin_orbit_coupling_included": false, "bare_ionisation_energy_eV": 6.85, "bare_electron_affinity_eV": 1.21}, "film": {"formula": "MoSi2", "space_group": "I4/mmm", "lattice_lengths_A": [3.198, 3.198, 7.817], "face": "(001)", "cells_in_the_ending": 1, "outer_planes_before_relaxing": "Si, Mo at 1.3 Å, Si at 2.6 Å", "on_the_relaxed_bare_face": "each element's outermost atom lies at a depth of 0.0 Å for Si and 1.2 Å for Mo", "note": "The lattice lengths are the unstrained crystal's, and the bare levels the strained film's.", "bare_work_function_eV": 4.6}, "fit": "3 cells of MoSi₂(001) on 2 of AlN(10-10), with [100] along [1-210], in 30.8 Å² and 83 atoms; the film is strained by +3.6% and −3.0% in the plane and +0.4% along its normal", "values": {"electron_barrier_eV": 2.34, "hole_barrier_eV": 3.3, "work_of_separation_J_per_m2": 2.6, "shortest_distance_across_A": 1.82, "interface_dipole_eV": 1.04}, "standard_errors": {}, "definitions": {"electron_barrier_eV": "The substrate's conduction edge less the Fermi level.", "hole_barrier_eV": "The Fermi level less the substrate's valence edge.", "work_of_separation_J_per_m2": "The energy to part the interface into two relaxed slabs, with the film still strained.", "shortest_distance_across_A": "The shortest distance between an atom of the substrate and one of the film.", "interface_dipole_eV": "How far joining raises the film's levels against the substrate's, from where a common vacuum level puts them."}, "search": ["the learned potential PET-MAD, with D3's dispersion, relaxed 32 placings, and has a work of separation of 2.77 J/m² for this one", "AlN ends, before relaxing and in one cell of its face, in AlN, AlN at 0.9 Å, AlN at 2.7 Å", "MoSi₂ ends, before relaxing and in one cell of its face, in Si, Mo at 1.3 Å, Si at 2.6 Å"], "other_endings": [], "bonding": "shortest distance across 1.82 Å (Si–N, the film's atom first); contacts within 1.17 times their covalent radii and 0.7 Å of both atoms' shortest: Si–N 6.5 per nm² at 1.82–1.88 Å, Si–Al 3.2 per nm² at 2.31 Å", "structure": {"cell_A": [[3.102, 0.0, 0.0], [0.0, 9.944, 0.0], [0.0, 0.0, 43.2]], "symbols": "Al N Al N Al N Al N Al N Al N Al N Al N Al N Al N Al N Al N Al N Al N Al N Al N Al N Al N Al N Al N Al N Al N Al N Al N Al N Al N Al N Al N Si Mo Si Si Mo Si Si Mo Si Si Mo Si Si Mo Si Si Mo Si Si Mo Si Si Mo Si Si Mo Si", "substrate_atoms": 56, "positions_from_the_learned_potential_A": [[3.1, 4.84, 7.23], [3.1, 3.09, 7.03], [1.55, 2.5, 7.8], [1.55, 0.6, 7.86], [1.55, 4.95, 9.71], [1.55, 3.06, 9.67], [3.1, 2.49, 10.55], [3.1, 0.59, 10.56], [3.1, 4.96, 12.35], [3.1, 3.07, 12.35], [1.55, 2.48, 13.25], [1.55, 0.58, 13.25], [1.55, 4.96, 15.04], [1.55, 3.07, 15.04], [0.0, 2.48, 15.93], [0.0, 0.58, 15.93], [3.1, 4.96, 17.72], [3.1, 3.07, 17.72], [1.55, 2.48, 18.62], [1.55, 0.58, 18.62], [1.55, 4.97, 20.41], [1.55, 3.08, 20.4], [0.0, 2.49, 21.24], [0.0, 0.58, 21.3], [0.0, 4.98, 23.15], [0.0, 3.07, 23.03], [1.55, 2.42, 23.86], [1.55, 0.48, 23.99], [3.1, 9.81, 7.23], [3.1, 8.06, 7.03], [1.55, 7.48, 7.8], [1.55, 5.58, 7.86], [1.55, 9.92, 9.71], [1.55, 8.04, 9.67], [3.1, 7.46, 10.55], [3.1, 5.56, 10.56], [3.1, 9.94, 12.35], [3.1, 8.04, 12.35], [1.55, 7.45, 13.25], [1.55, 5.55, 13.25], [1.55, 9.94, 15.04], [1.55, 8.04, 15.04], [0.0, 7.45, 15.93], [0.0, 5.55, 15.93], [3.1, 9.94, 17.72], [3.1, 8.04, 17.72], [1.55, 7.45, 18.62], [1.55, 5.55, 18.62], [1.55, 9.93, 20.39], [1.55, 8.03, 20.43], [0.0, 7.43, 21.3], [0.0, 5.54, 21.35], [0.0, 9.9, 23.05], [0.0, 8.04, 23.11], [1.56, 7.57, 24.04], [1.55, 5.65, 24.04], [1.55, 6.2, 36.17], [3.1, 7.86, 34.93], [1.55, 6.2, 33.68], [3.1, 4.55, 32.37], [1.55, 6.2, 31.1], [3.1, 7.87, 29.77], [1.55, 6.28, 28.43], [3.1, 7.85, 27.01], [1.55, 5.79, 25.85], [1.55, 2.89, 36.17], [3.1, 4.54, 34.93], [1.55, 2.89, 33.68], [3.1, 1.23, 32.37], [1.55, 2.89, 31.1], [3.1, 4.57, 29.84], [1.55, 2.88, 28.58], [3.1, 4.54, 27.35], [1.55, 2.96, 26.11], [1.55, 9.52, 36.17], [3.1, 1.23, 34.93], [1.55, 9.52, 33.68], [3.1, 7.86, 32.37], [1.55, 9.52, 31.1], [3.1, 1.2, 29.81], [1.55, 9.45, 28.4], [3.1, 1.24, 27.31], [1.55, 9.87, 25.75]], "relaxed_positions_A": [[3.1, 4.84, 7.23], [3.1, 3.09, 7.03], [1.55, 2.5, 7.8], [1.55, 0.6, 7.86], [1.55, 4.95, 9.71], [1.55, 3.06, 9.67], [3.1, 2.49, 10.55], [3.1, 0.59, 10.56], [3.1, 4.96, 12.35], [3.1, 3.07, 12.35], [1.55, 2.48, 13.25], [1.55, 0.58, 13.25], [1.55, 4.96, 15.04], [1.55, 3.07, 15.04], [0.0, 2.48, 15.93], [0.0, 0.58, 15.93], [3.1, 4.96, 17.72], [3.1, 3.07, 17.72], [1.55, 2.48, 18.62], [1.55, 0.58, 18.62], [1.55, 4.97, 20.43], [1.55, 3.07, 20.38], [-0.0, 2.49, 21.26], [0.0, 0.59, 21.31], [-0.0, 4.98, 23.19], [-0.0, 3.07, 23.03], [1.55, 2.44, 23.9], [1.55, 0.49, 24.02], [3.1, 9.81, 7.23], [3.1, 8.06, 7.03], [1.55, 7.48, 7.8], [1.55, 5.58, 7.86], [1.55, 9.92, 9.71], [1.55, 8.04, 9.67], [3.1, 7.46, 10.55], [3.1, 5.56, 10.56], [3.1, 9.94, 12.35], [3.1, 8.04, 12.35], [1.55, 7.45, 13.25], [1.55, 5.55, 13.25], [1.55, 9.94, 15.04], [1.55, 8.04, 15.04], [0.0, 7.45, 15.93], [0.0, 5.55, 15.93], [3.1, 9.94, 17.72], [3.1, 8.04, 17.72], [1.55, 7.45, 18.62], [1.55, 5.55, 18.62], [1.55, 9.93, 20.41], [1.55, 8.03, 20.41], [0.0, 7.44, 21.32], [0.0, 5.54, 21.35], [0.0, 9.91, 23.09], [0.0, 8.05, 23.08], [1.55, 7.58, 24.07], [1.55, 5.66, 24.05], [1.55, 6.24, 36.24], [3.1, 7.9, 34.99], [1.55, 6.25, 33.74], [3.1, 4.59, 32.44], [1.55, 6.25, 31.17], [3.1, 7.91, 29.85], [1.55, 6.31, 28.47], [3.1, 7.91, 26.93], [1.55, 5.8, 25.87], [1.55, 2.93, 36.24], [3.1, 4.59, 34.99], [1.55, 2.93, 33.74], [3.1, 1.28, 32.44], [1.55, 2.93, 31.17], [3.1, 4.61, 29.9], [1.55, 2.92, 28.62], [3.1, 4.58, 27.4], [1.55, 3.05, 26.13], [1.55, 9.56, 36.24], [3.1, 1.27, 34.99], [1.55, 9.56, 33.74], [3.1, 7.91, 32.44], [1.55, 9.56, 31.17], [3.1, 1.25, 29.88], [1.55, 9.51, 28.46], [3.1, 1.28, 27.35], [1.55, 9.84, 25.81]], "largest_force_eV_per_A": 0.078}, "run_times": ["structure search with the learned potential PET-MAD and D3 (83 atoms): 148 s on 16 vCPUs (AMD EPYC).", "r²SCAN+rVV10 potentials and edges of a bulk crystal in our DFT code (4 atoms): 4 s on 16 vCPUs (AMD EPYC).", "HSE06 band edges of a bulk crystal in our DFT code (4 atoms): 8 s on 16 vCPUs (Intel Xeon).", "r²SCAN+rVV10 relaxation of a slab in our DFT code, 3 runs (27 to 83 atoms): 30 to 185 s each on 16 vCPUs (AMD EPYC).", "r²SCAN+rVV10 single point of a slab in our DFT code, 3 runs (27 to 83 atoms): 16 to 82 s each on 16 vCPUs (AMD EPYC)."]}